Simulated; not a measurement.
{"reaction": "SiF4 + Al(CH3)2Cl → SiClF3 + Al(CH3)2F", "what": "Exchange of ligands in the gas: F on Si changes places with Cl on the Al of Al(CH3)2Cl.", "about": "One reaction of two uncharged molecules in the gas. The first is a precursor for atomic layer or chemical vapour deposition, a fragment of one or the product of its earlier exchanges, and the other a co-reactant, etchant, by-product or radical that it may meet. Such reactions run where doses overlap, and are only analogues of those on a surface. The reaction was listed by rule, so the same pair may react faster in another way, and its molecules may never have been made. Each is taken as a monomer, though some, such as BH3 and many of Al's, dimerise. Formulas show which atoms are joined, and no multiple bonds.", "method": {"program": "PySCF 2.15.1, in Gaussian basis sets with density fitting. Elements beyond Kr have scalar-relativistic core potentials, and lighter ones no relativity.", "search": "The learned potential OrbMol-v2 searched each molecule's shapes, conformers and spins. It sought the path from random guesses with the bonds half made, and by drawing the free molecules together, and followed each saddle down on both sides. Isomers of one complex are taken to interconvert freely.", "structures": "The lowest few forms of each molecule and the lowest path's saddles were relaxed in ωB97X-D3(BJ), in def2-TZVP with def2-SVP on C and H. So were that path's intermediates, and the reactants' complex and the deepest one where the potential binds them by over 34 kJ/mol, in one whole spin. That functional also gave the harmonic vibrations (by finite differences), the dipoles, the Mayer bond orders and the Hirshfeld charges, whose free atoms are spherical, spin-restricted Hartree–Fock ones.", "energies": "Single points on those structures in def2-TZVPD, with no counterpoise correction. ωB97M-V is the main method, and each molecule has the spin that is lowest in it. Open shells are unrestricted, and so is a singlet saddle, pair's complex or molecule with a partly filled d shell, where ωB97X-D3(BJ) finds that lower. Those states were tested for stability only in that functional, from which the others start. The d⁰ molecules of Cr, Ru and Os were tested too, unless a doubt says otherwise, but are taken as open shells only where all four functionals prefer that by 8 kJ/mol or more, since exact exchange favours it. Other singlet molecules are restricted and untested. r²SCAN has no exact exchange, and usually puts barriers too low. Spin–orbit coupling is left out, but for the levels of free O, OH and halogen atoms, which are from separate first-order PBE0 runs in our DFT code.", "CCSD(T)": "On restricted Hartree–Fock orbitals with a frozen core, in def2-TZVPP, plus MP2's change on going to def2-QZVPP. It isn't extrapolated to a complete basis. Transition metals' outer s and p shells, and the d shells of Ga to Br and In to I, are correlated in these valence bases with no counterpoise correction, which overbinds their saddles and complexes (by up to 26 kJ/mol, or 39%, in a few tests in MP2).", "thermal_terms": "Ideal gases at 1 bar, of rigid rotors with unscaled harmonic vibrations, each in one conformer. The entropy of modes under about 100 cm⁻¹ is damped by Grimme's formula. All the methods share these terms.", "rates": "Transition-state theory from the free reactants over each saddle, with Eckart's tunnelling. That is in series with their meeting, as hard spheres 5 Å across, and with the products' parting, by detailed balance with such a meeting (or for a single product, with its falling apart at kT/h). They're forward rates, in the limit of high pressure, with any complex in a steady state. An error of 10 kJ/mol changes one eightfold at 300 °C. The shared entropies' error can be tenfold too, and isn't in the spread."}, "known_errors": ["Against measurements on small molecules, ωB97M-V missed three of our five marks. Its reaction enthalpies are off by 7 kJ/mol on average (8%) in 27 cases with no transition metal, which passed, and by 20 (24%) in 14 with one, which missed. Its 16 rates of abstraction are off threefold on average, which passed. Its 12 other rates are off twentyfold, and their changes between like cases by 106%, which missed. The worst are its only two of transition metals: Ti(NMe2)4 with NH3 is ten million times too slow, for no known reason, and Fe(CO)4 with H2, which changes spin, 20,000 times too fast. Its 20 activation energies are off by 7 kJ/mol (42%), which missed. In that order CCSD(T), which lacks that Ti case, is off by 6%, 16%, elevenfold, eightfold and 21%. Four more cases have no calculated rate. Nearly all the rates are of silanes and germanes, and none is of Mo, W, Ru, Rh or Ir, nor of an exchange between centres, a silylation, an addition to an oxo or a transfer of O.", "In 47 random cases with a rate, most of them small, a separate search from other random starts gave one over ten times higher in 1 (2%), by 300,000 times, and over ten times lower in 2.", "DFT refines only the potential's lowest saddle for a stage, unless that fails. "], "molecules": {"SiF4": {"spin": "singlet", "reacting_bonds": ["Si–F 1.57 Å, order 1.20"], "charges_e": ["Si +0.69"], "dipole_D": 0.0, "symmetry_number": 12}, "Al(CH3)2Cl": {"spin": "singlet", "reacting_bonds": ["Al–Cl 2.11 Å, order 1.14"], "charges_e": ["Al +0.58"], "dipole_D": 2.18, "symmetry_number": 2}, "SiClF3": {"spin": "singlet", "reacting_bonds": ["Si–Cl 2.00 Å, order 1.28"], "charges_e": ["Si +0.59"], "dipole_D": 0.63, "symmetry_number": 3}, "Al(CH3)2F": {"spin": "singlet", "reacting_bonds": ["Al–F 1.67 Å, order 1.06"], "charges_e": ["Al +0.65"], "dipole_D": 1.97, "symmetry_number": 2}}, "reaction_enthalpy_at_298_K_kJ_mol": {"ωB97M-V": 30.4, "PW6B95-D3(BJ)": 31.1, "PBE0-D3(BJ)": 31.4, "r²SCAN-D4": 32.1, "CCSD(T)": 35.1, "range": "4.7 kJ/mol, 15% of their mean size", "signs": "agree"}, "of_which_zero_point_kJ_mol": -1.4, "reaction_entropy_at_298_K_J_mol_K": 15.0, "ωB97M-V_reaction_free_energy_at_1_bar_kJ_mol": {"100 °C": 24.8, "200 °C": 23.2, "300 °C": 21.6, "400 °C": 20.0}, "paths": [{"whole_spin": "singlet", "tries": 128, "path": "The lowest found. A lower one may exist.", "stages": [{"saddle_between": "the reactants' complex and an intermediate with both the old and the new bonds, by descents on the potential, whose saddle is like this one", "imaginary_mode_cm-1": "86i", "enthalpy_over_the_free_reactants_at_298_K_kJ_mol": {"ωB97M-V": 15.9, "PW6B95-D3(BJ)": 13.4, "PBE0-D3(BJ)": 17.5, "r²SCAN-D4": 13.2, "CCSD(T)": 29.9, "range": "16.7 kJ/mol, 93% of their mean size", "signs": "agree"}, "of_which_zero_point_kJ_mol": 3.9, "entropy_at_298_K_J_mol_K": -173.2, "parting": ["Si–F 1.76 Å, order 0.71", "Al–Cl 2.29 Å, order 0.63"], "forming": ["Si–Cl 2.31 Å, order 0.70", "Al–F 1.87 Å, order 0.49"], "charge_on_the_first_reactants_atoms_e": -0.13, "structure_Å": "F 0.00 0.00 0.00; Si -1.29 0.85 -0.84; F -2.84 1.14 -1.10; F -0.49 2.15 -1.19; F -1.14 -0.24 -1.99; Al 0.21 0.37 1.82; C -0.02 -1.29 2.80; H 0.90 -1.90 2.78; H -0.84 -1.90 2.40; H -0.25 -1.09 3.86; C 1.55 1.75 2.00; H 2.57 1.33 1.94; H 1.45 2.51 1.22; H 1.47 2.26 2.98; Cl -1.82 1.30 1.36"}, {"imaginary_mode_cm-1": "82i", "enthalpy_over_the_free_reactants_at_298_K_kJ_mol": {"ωB97M-V": 9.2, "PW6B95-D3(BJ)": 9.9, "PBE0-D3(BJ)": 13.1, "r²SCAN-D4": 8.8, "CCSD(T)": 22.3, "range": "13.5 kJ/mol, 107% of their mean size", "signs": "agree"}, "of_which_zero_point_kJ_mol": 2.2, "entropy_at_298_K_J_mol_K": -163.3, "parting": ["Si–F 2.37 Å, order 0.19", "Al–Cl 2.55 Å, order 0.30"], "forming": ["Si–Cl 2.07 Å, order 1.03", "Al–F 1.71 Å, order 0.85"], "charge_on_the_first_reactants_atoms_e": -0.2, "structure_Å": "F 0.00 0.00 0.00; Si 0.21 -1.54 0.19; F -0.67 -2.51 -0.67; F 1.68 -1.79 -0.35; F -1.96 -1.20 1.07; Al -1.95 -1.54 2.74; C -1.71 0.00 3.89; H -1.25 -0.27 4.85; H -2.68 0.47 4.13; H -1.09 0.77 3.41; C -2.68 -3.27 3.23; H -2.51 -4.03 2.45; H -2.24 -3.65 4.17; H -3.77 -3.21 3.39; Cl 0.47 -2.13 2.15"}], "lowest_complexes_found": [{"what": "the products' complex", "enthalpy_over_the_free_reactants_at_298_K_kJ_mol": {"ωB97M-V": 1.1, "PW6B95-D3(BJ)": 2.4, "PBE0-D3(BJ)": 6.8, "r²SCAN-D4": 1.0, "range": "5.8 kJ/mol, of values near zero", "signs": "too near zero to tell"}, "entropy_at_298_K_J_mol_K": -140.5, "parting": ["Si–F 2.82 Å, order 0.07", "Al–Cl 3.94 Å, order 0.00"], "forming": ["Si–Cl 1.99 Å, order 1.33", "Al–F 1.69 Å, order 0.94"], "other_bonds_between_the_two": ["F–Al 2.16 Å, order 0.21"], "charge_on_the_first_reactants_atoms_e": -0.13}, {"what": "an intermediate with both the old and the new bonds", "enthalpy_over_the_free_reactants_at_298_K_kJ_mol": {"ωB97M-V": 8.4, "PW6B95-D3(BJ)": 6.5, "PBE0-D3(BJ)": 10.4, "r²SCAN-D4": 6.7, "range": "3.9 kJ/mol, of values near zero", "signs": "agree"}, "entropy_at_298_K_J_mol_K": -160.5, "parting": ["Si–F 1.90 Å, order 0.55", "Al–Cl 2.38 Å, order 0.49"], "forming": ["Si–Cl 2.16 Å, order 0.87", "Al–F 1.79 Å, order 0.63"], "charge_on_the_first_reactants_atoms_e": -0.2}]}], "rates": {"°C": [100, 200, 300, 400], "log10_rate_constant_cm3_per_molecule_and_s": {"ωB97M-V": [-17.7, -17.1, -16.6, -16.3], "PW6B95-D3(BJ)": [-17.4, -16.8, -16.4, -16.1], "PBE0-D3(BJ)": [-18.0, -17.3, -16.8, -16.4], "r²SCAN-D4": [-17.4, -16.8, -16.4, -16.1], "CCSD(T)": [-19.7, -18.6, -17.9, -17.4], "range": [2.3, 1.8, 1.5, 1.3]}, "ωB97M-V_log10_chance_per_collision": [-8.2, -7.6, -7.2, -6.9], "ωB97M-V_limited_at_300_°C_by": "a saddle", "ωB97M-V_tunnelling_factor_at_the_highest_saddle": [1.0, 1.0, 1.0, 1.0]}, "run_times": ["search over shapes, conformers and spins, with the learned potential OrbMol-v2, 4 runs (5 to 10 atoms): 18 to 28 s each on 4 vCPUs (AMD EPYC).", "ωB97X-D3(BJ) relaxations and vibrations, and single points in four functionals, in PySCF, 2 runs (5 atoms): 58 to 79 s each on 8 vCPUs (AMD EPYC).", "ωB97X-D3(BJ) relaxations and vibrations, and single points in four functionals, in PySCF, 2 runs (10 atoms): 127 to 141 s each on 4 vCPUs (AMD EPYC).", "search for a reaction's path, with the learned potential OrbMol-v2, 2 runs (15 atoms): 324 to 508 s each on 16 vCPUs (AMD EPYC).", "ωB97X-D3(BJ) saddle search and vibrations, and single points in four functionals, in PySCF, 2 runs (15 atoms): 832 to 870 s each on 8 vCPUs (AMD EPYC).", "ωB97X-D3(BJ) relaxation of a complex, its vibrations, and single points in four functionals, in PySCF, 2 runs (15 atoms): 916 to 997 s each on 8 vCPUs (AMD EPYC).", "CCSD(T) in a triple-zeta basis, and MP2 in that and a quadruple-zeta one, in PySCF, 2 runs (15 atoms): 2,324 to 3,053 s each on 32 vCPUs (AMD EPYC, Intel Xeon).", "CCSD(T) in a triple-zeta basis, and MP2 in that and a quadruple-zeta one, in PySCF, 4 runs (5 to 10 atoms): 86 to 176 s each on 8 vCPUs (AMD EPYC)."]}